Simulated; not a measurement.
{"reaction": "MoOCl3 + HCl → Mo(OH)Cl4", "what": "Addition in the gas: the H–Cl bond of HCl adds across Mo=O, with Cl going to Mo.", "about": "One reaction of two uncharged molecules in the gas. The first is a precursor for atomic layer or chemical vapour deposition, a fragment of one or the product of its earlier exchanges, and the other a co-reactant, etchant, by-product or radical that it may meet. Such reactions run where doses overlap, and are only analogues of those on a surface. The reaction was listed by rule, so the same pair may react faster in another way, and its molecules may never have been made. Each is taken as a monomer, though some, such as BH3 and many of Al's, dimerise. Formulas show which atoms are joined, and no multiple bonds.", "method": {"program": "PySCF 2.15.1, in Gaussian basis sets with density fitting. Elements beyond Kr have scalar-relativistic core potentials, and lighter ones no relativity.", "search": "The learned potential OrbMol-v2 searched each molecule's shapes, conformers and spins. It sought the path from random guesses with the bonds half made, and by drawing the free molecules together, and followed each saddle down on both sides. Isomers of one complex are taken to interconvert freely.", "structures": "The lowest few forms of each molecule and the lowest path's saddles were relaxed in ωB97X-D3(BJ), in def2-TZVP with def2-SVP on C and H. So were that path's intermediates, and the reactants' complex and the deepest one where the potential binds them by over 34 kJ/mol, in one whole spin. That functional also gave the harmonic vibrations (by finite differences), the dipoles, the Mayer bond orders and the Hirshfeld charges, whose free atoms are spherical, spin-restricted Hartree–Fock ones.", "energies": "Single points on those structures in def2-TZVPD, with no counterpoise correction. ωB97M-V is the main method, and each molecule has the spin that is lowest in it. Open shells are unrestricted, and so is a singlet saddle, pair's complex or molecule with a partly filled d shell, where ωB97X-D3(BJ) finds that lower. Those states were tested for stability only in that functional, from which the others start. The d⁰ molecules of Cr, Ru and Os were tested too, unless a doubt says otherwise, but are taken as open shells only where all four functionals prefer that by 8 kJ/mol or more, since exact exchange favours it. Other singlet molecules are restricted and untested. r²SCAN has no exact exchange, and usually puts barriers too low. Spin–orbit coupling is left out, but for the levels of free O, OH and halogen atoms, which are from separate first-order PBE0 runs in our DFT code.", "CCSD(T)": "On restricted Hartree–Fock orbitals with a frozen core, in def2-TZVPP, plus MP2's change on going to def2-QZVPP. It isn't extrapolated to a complete basis. Transition metals' outer s and p shells, and the d shells of Ga to Br and In to I, are correlated in these valence bases with no counterpoise correction, which overbinds their saddles and complexes (by up to 26 kJ/mol, or 39%, in a few tests in MP2).", "thermal_terms": "Ideal gases at 1 bar, of rigid rotors with unscaled harmonic vibrations, each in one conformer. The entropy of modes under about 100 cm⁻¹ is damped by Grimme's formula. All the methods share these terms.", "rates": "Transition-state theory from the free reactants over each saddle, with Eckart's tunnelling. That is in series with their meeting, as hard spheres 5 Å across, and with the products' parting, by detailed balance with such a meeting (or for a single product, with its falling apart at kT/h). They're forward rates, in the limit of high pressure, with any complex in a steady state. An error of 10 kJ/mol changes one eightfold at 300 °C. The shared entropies' error can be tenfold too, and isn't in the spread."}, "known_errors": ["Against measurements on small molecules, ωB97M-V missed three of our five marks. Its reaction enthalpies are off by 7 kJ/mol on average (8%) in 27 cases with no transition metal, which passed, and by 20 (24%) in 14 with one, which missed. Its 16 rates of abstraction are off threefold on average, which passed. Its 12 other rates are off twentyfold, and their changes between like cases by 106%, which missed. The worst are its only two of transition metals: Ti(NMe2)4 with NH3 is ten million times too slow, for no known reason, and Fe(CO)4 with H2, which changes spin, 20,000 times too fast. Its 20 activation energies are off by 7 kJ/mol (42%), which missed. In that order CCSD(T), which lacks that Ti case, is off by 6%, 16%, elevenfold, eightfold and 21%. Four more cases have no calculated rate. Nearly all the rates are of silanes and germanes, and none is of Mo, W, Ru, Rh or Ir, nor of an exchange between centres, a silylation, an addition to an oxo or a transfer of O.", "In 47 random cases with a rate, most of them small, a separate search from other random starts gave one over ten times higher in 1 (2%), by 300,000 times, and over ten times lower in 2.", "DFT refines only the potential's lowest saddle for a stage, unless that fails. "], "molecules": {"MoOCl3": {"spin": "doublet", "charges_e": ["Mo +0.76"], "dipole_D": 0.93, "symmetry_number": 1}, "HCl": {"spin": "singlet", "reacting_bonds": ["H–Cl 1.28 Å, order 0.99"], "dipole_D": 1.26, "symmetry_number": 1}, "Mo(OH)Cl4": {"spin": "doublet", "reacting_bonds": ["Mo–Cl 2.22 Å, order 1.14", "H–O 0.97 Å, order 0.92"], "charges_e": ["Mo +0.74"], "dipole_D": 1.67, "symmetry_number": 1}}, "the_parted_bond_in_the_product": "H–Cl 4.03 Å, order 0.00", "reaction_enthalpy_at_298_K_kJ_mol": {"ωB97M-V": 12.6, "PW6B95-D3(BJ)": 1.1, "PBE0-D3(BJ)": -2.3, "r²SCAN-D4": -8.5, "CCSD(T)": 25.4, "range": "33.9 kJ/mol, 340% of their mean size", "signs": "differ"}, "of_which_zero_point_kJ_mol": 12.6, "reaction_entropy_at_298_K_J_mol_K": -149.2, "ωB97M-V_reaction_free_energy_at_1_bar_kJ_mol": {"100 °C": 68.4, "200 °C": 83.2, "300 °C": 97.8, "400 °C": 112.3}, "paths": [{"whole_spin": "doublet", "tries": 192, "path": "The lowest found. A lower one may exist.", "stages": [{"saddle_between": "the reactants' complex and the product, by descents in DFT", "imaginary_mode_cm-1": "1274i", "enthalpy_over_the_free_reactants_at_298_K_kJ_mol": {"ωB97M-V": 54.9, "PW6B95-D3(BJ)": 46.9, "PBE0-D3(BJ)": 37.5, "r²SCAN-D4": 29.4, "CCSD(T)": 60.6, "range": "31.2 kJ/mol, 68% of their mean size", "signs": "agree"}, "of_which_zero_point_kJ_mol": -0.1, "entropy_at_298_K_J_mol_K": -156.5, "parting": ["H–Cl 1.61 Å, order 0.43"], "forming": ["Mo–Cl 2.58 Å, order 0.61", "H–O 1.19 Å, order 0.46"], "charge_on_the_first_reactants_atoms_e": 0.06, "spin_on_them": 0.98, "structure_Å": "Mo 0.00 0.00 0.00; Cl 0.20 0.75 2.08; Cl -1.48 1.11 -1.24; Cl 1.78 1.10 -0.78; O 0.45 -1.62 -0.41; Cl -1.91 -1.54 0.80; H -0.56 -2.04 0.06"}]}], "rates": {"°C": [100, 200, 300, 400], "log10_rate_constant_cm3_per_molecule_and_s": {"ωB97M-V": [-21.8, -20.2, -19.0, -18.2], "PW6B95-D3(BJ)": [-20.7, -19.3, -18.3, -17.6], "PBE0-D3(BJ)": [-19.3, -18.2, -17.5, -16.9], "r²SCAN-D4": [-18.2, -17.4, -16.7, -16.3], "CCSD(T)": [-22.6, -20.8, -19.6, -18.7], "range": [4.4, 3.4, 2.9, 2.4]}, "ωB97M-V_log10_chance_per_collision": [-12.4, -10.8, -9.7, -9.0], "ωB97M-V_limited_at_300_°C_by": "a saddle", "ωB97M-V_tunnelling_factor_at_the_highest_saddle": [3.2, 2.0, 1.6, 1.4]}, "doubts": ["A single product has to lose its energy in collisions, so at a reactor's low pressure the rate can be far lower, or the product may fall apart in another way."], "run_times": ["search over shapes, conformers and spins, with the learned potential OrbMol-v2, 3 runs (2 to 7 atoms): 10 to 29 s each on 4 vCPUs (AMD EPYC).", "ωB97X-D3(BJ) relaxations and vibrations, and single points in four functionals, in PySCF, 2 runs (5 to 7 atoms): 859 to 2,235 s each on 16 vCPUs (AMD EPYC).", "ωB97X-D3(BJ) relaxations and vibrations, and single points in four functionals, in PySCF (2 atoms): 8 s on 4 vCPUs (AMD EPYC).", "search for a reaction's path, with the learned potential OrbMol-v2, 2 runs (7 atoms): 147 to 268 s each on 16 vCPUs (AMD EPYC).", "ωB97X-D3(BJ) saddle search and vibrations, and single points in four functionals, in PySCF (7 atoms): 2,276 s on 8 vCPUs (AMD EPYC).", "CCSD(T) in a triple-zeta basis, and MP2 in that and a quadruple-zeta one, in PySCF, 3 runs (5 to 7 atoms): 1,049 to 5,964 s each on 16 vCPUs (AMD EPYC).", "CCSD(T) in a triple-zeta basis, and MP2 in that and a quadruple-zeta one, in PySCF (2 atoms): 4 s on 4 vCPUs (AMD EPYC)."]}